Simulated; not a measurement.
{"formula": "Sc8Ni3", "space_group": "C2/m", "property": "a calculation that gave no result", "of": {"calculation": "magnetocrystalline anisotropy", "settings": {"functional": "r2SCAN", "self-consistent": false}}, "method": {"name": "magnetocrystalline anisotropy, for the crystal as relaxed in r²SCAN", "program": "dft"}, "caution": "The crystal's structure or ground state is in some doubt; see the notes after the results.", "structure": {"cell": {"a": 15.67, "b": 4.658, "c": 6.208, "beta": 108.94}, "sites": [["Sc", "4i", 0.0963, 0, 0.4504], ["Sc", "4i", 0.1704, 0, 0.9726], ["Sc", "4i", 0.3024, 0, 0.6889], ["Sc", "4i", 0.4674, 0, 0.2105], ["Ni", "2a", 0, 0, 0], ["Ni", "4i", 0.3181, 0, 0.3005]], "relaxed_in": "r²SCAN", "starting_structure": "a guess, made by putting other elements into another crystal's structure, and relaxing or resizing it with learned potentials"}, "ground_state": {"method": "r²SCAN", "program": "dft", "energy_above_hull_meV_per_atom": 12, "magnetic_order": "ferromagnetic", "kind_of_order_is_decided_in_this_method": false}, "notes_on_the_results": {"notes": ["The anisotropy is not settled, since the spins' response to spin–orbit coupling could not be solved.", "The remaining notes are on the crystal's structure and ground state.", "The magnetic order is undecided, since the lowest states are too close to rank with confidence. DFT often gives a metal weak moments that the real one lacks, so this one's may not be real."]}, "run_times": {"this_calculation": ["r²SCAN single point with force-theorem magnetic anisotropy, stopped by an error (11 atoms, 225 k-points, spin-polarised): 99 s on 16 vCPUs (Intel Xeon)."]}}